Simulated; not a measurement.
{"series": "On bare CoO(100), MCl₄ converts the oxide: one Co atom leaves with Cl ligands, and the rest of the reagent stays", "what_changes": "the central atom M", "about": "These values are gathered from the members' own records, and the series may have further members that aren't given here. A pair of members is compared in the methods that have both. The methods disagree on it if two put it in opposite orders, each by more than any stated margin, and it's otherwise too close to tell if one is within that margin. Signs are counted likewise. A percentage is null where the mean size is within the margin. Agreement between methods doesn't show that they're right.", "quantities": [{"quantity": "the energy of the conversion, in eV", "methods_and_checks": ["A model of a step in thermal atomic layer etching. Materials and reagents are varied systematically, so this pair needn't be a known or workable etch. Each value is the energy of its equation's right side less the left, so a large positive one is a very unfavourable step. What isn't in square brackets is a gas. Each gas is the one written molecule, though some would condense or form dimers, as those of Al and Ga do strongly. A conversion counts from the free reagent and the bare surface, so it includes the binding of all that stays. The merely adsorbed reagent may lie far lower, so a negative value doesn't show that the oxide is etched. Plane-wave PAW DFT, with no zero-point terms. Learned potentials proposed the structures, r²SCAN+rVV10 converged them, and any other method is a single point on those. RPBE has no dispersion term, so can put a state that dispersion binds, as it does a large adsorbed molecule, far too high. This sort of step hasn't been checked against measurements on surfaces. With two or more ligands on the atom, one search alone can miss a far lower form. "], "members": [{"member": "Hf", "note": "[surface] + HfCl₄ → [converted surface, 2 Cl] + CoCl₂. HSE06-D3(BJ) and rev-vdW-DF2 are less sure here.", "r²SCAN+rVV10": -1.76, "HSE06-D3(BJ)": -1.94, "rev-vdW-DF2": -1.74, "RPBE": -0.97}, {"member": "Si", "note": "[surface] + SiCl₄ → [converted surface, 2 Cl] + CoCl₂. HSE06-D3(BJ) and rev-vdW-DF2 are less sure here.", "r²SCAN+rVV10": -1.31, "HSE06-D3(BJ)": -1.47, "rev-vdW-DF2": -2.0, "RPBE": -1.59}, {"member": "Ti", "note": "[surface] + TiCl₄ → [converted surface, 2 Cl] + CoCl₂. HSE06-D3(BJ) and rev-vdW-DF2 are less sure here. Its own record lists a doubt.", "r²SCAN+rVV10": -1.12, "HSE06-D3(BJ)": -1.35, "rev-vdW-DF2": -1.22, "RPBE": -0.73}, {"member": "Zr", "note": "[surface] + ZrCl₄ → [converted surface, 2 Cl] + CoCl₂. HSE06-D3(BJ) and rev-vdW-DF2 are less sure here.", "r²SCAN+rVV10": -1.78, "HSE06-D3(BJ)": -1.97, "rev-vdW-DF2": -1.8, "RPBE": -1.0}], "agreement": {"margin": 0.03, "all methods but RPBE": {"on_each_member's_sign": {"agree": 4, "disagree": 0}, "on_each_pair's_order": {"agree": 3, "disagree": 2, "too_close_to_tell": 1}}, "all methods": {"on_each_member's_sign": {"agree": 4, "disagree": 0}, "on_each_pair's_order": {"agree": 3, "disagree": 2, "too_close_to_tell": 1}}, "HSE06-D3(BJ) against r²SCAN+rVV10": {"on_each_member's_sign": {"agree": 4, "disagree": 0}, "on_each_pair's_order": {"agree": 5, "disagree": 0, "too_close_to_tell": 1}, "mean_difference": -0.19, "mean_absolute_difference_as_percent_of_the_mean_size": 12.7, "mean_absolute_difference_in_changes_between_members_as_percent_of_their_mean_size": 9.1}, "rev-vdW-DF2 against r²SCAN+rVV10": {"on_each_member's_sign": {"agree": 4, "disagree": 0}, "on_each_pair's_order": {"agree": 3, "disagree": 2, "too_close_to_tell": 1}, "mean_difference": -0.197, "mean_absolute_difference_as_percent_of_the_mean_size": 13.9, "mean_absolute_difference_in_changes_between_members_as_percent_of_their_mean_size": 90.9}, "RPBE against r²SCAN+rVV10": {"on_each_member's_sign": {"agree": 4, "disagree": 0}, "on_each_pair's_order": {"agree": 3, "disagree": 2, "too_close_to_tell": 1}, "mean_difference": 0.42, "mean_absolute_difference_as_percent_of_the_mean_size": 37.5, "mean_absolute_difference_in_changes_between_members_as_percent_of_their_mean_size": 148.1}}}]}